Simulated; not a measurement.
{"property": "how strain changes a point defect's energies", "host": "crystalline InGaZnO4 with Ga and Zn ordered", "formula": "InGaZnO4", "defect": "Al on a site of Ga paired with an interstitial O", "symbol": "Al_Ga–O_i", "method": "Plane-wave PAW DFT, in a supercell of 168 sites with one k-point away from Γ, Gaussian smearing of 0.01 eV and no symmetry, at 0 K and without vibrations, dispersion or spin–orbit coupling. Each charge starts from its own lowest site, structure and spin, which a search of many sites, rebonded shapes and random moves had found in r²SCAN and HSE06, without strain and with an older build. HSE06 relaxed the atoms to 0.005 eV/Å without strain, and to 0.01 at each strain of the series. DD-r²SCAN and r²SCAN each moved the atoms again, without strain. Each method has its own lattice and elastic constants, and its cutoff's middle is 510 eV in HSE06, 570 eV in DD-r²SCAN and 570 eV in r²SCAN. DD-r²SCAN is a dielectric-dependent global hybrid on r²SCAN, whose 24.7% of exact exchange is the inverse of r²SCAN's optical permittivity. Each relaxed cell was searched for lower electronic states, with an open shell's net spin held. A strained one starts from the unstrained structure and magnetic order, so another form may come lower under strain. Dipoles come from the stress less the perfect supercell's, averaged over the defect's own symmetry. Charged formation energies have Kumagai and Oba's correction, with r²SCAN's static permittivity and its slope in the strain. Their dipoles take the band edge's own slope, in place of the program's estimated offset.", "known_error": "Against measurements, and as a share of their mean size, HSE06 missed the volumes of 12 dopants in Si, Ge, GaAs and diamond by 20% on average, the pressure shifts of 16 levels in Si, Ge, GaAs and InP by 19%, and the traceless dipoles of 6 defects in Si and diamond by 26%, with every clear sign right. Most of those levels' shifts are largely the band's own. No other host was checked, and so no oxide or nitride.", "definitions": "Strain and stress are positive in tension. The conventional cell's a lies along x and its b in the plane of x and y, and tensors are listed as xx, yy, zz, yz, xz and xy. The elastic dipole is minus the formation energy's slope in the strain, with the atoms' chemical potentials fixed. The relaxation volume is that energy's slope in the pressure, where 1 Å³ is 6.24 meV/GPa. It's the crystal's change of volume at a fixed number of sites. An atom's listed neighbours are only its nearest, and may leave out bonds that are over about a tenth longer. A charged defect's values depend on where its electrons go, and have the Fermi level tied to the valence band's top unless they name the conduction band. Where a strain splits either edge, dipoles and slopes take its mean, while the series takes the highest valence state and the lowest conduction one. Under biaxial strain the crystal is a film on the named plane with a free face, and under uniaxial stress a bar along the named direction with free sides, both by linear elasticity. The values hold only for the printed form and its copies under the host's symmetry. Any form on an unlike site or along an unlike bond wasn't strained, though it can lie close in energy and have slopes of the other sign.", "notes": ["By the search it can also take the charge -2, at which it wasn't strained.", "All the methods share a supercell and k-point that needn't have the host's symmetry. Where an unpaired electron has nearly equal orbitals to choose from, that can pick one or turn the dipole."], "host_crystal": {"space_group": "P2/m", "a_b_c_Å": {"HSE06": [5.751, 3.292, 8.862], "DD-r²SCAN": [5.718, 3.272, 8.774], "r²SCAN": [5.758, 3.296, 8.828]}, "β_in_HSE06_degrees": 103.1, "volume_per_atom_Å3": {"HSE06": 11.67, "DD-r²SCAN": 11.42, "r²SCAN": 11.65}, "bulk_modulus_GPa": {"HSE06": 171, "DD-r²SCAN": 189, "r²SCAN": 176}, "elastic_constants_in_HSE06_GPa": {"C11": 278, "C12": 146, "C13": 133, "C15": 8, "C22": 283, "C23": 132, "C25": -10, "C33": 206, "C35": 2, "C44": 73, "C46": -11, "C55": 71, "C66": 66}, "band_gap_eV": {"HSE06": 3.03, "DD-r²SCAN": 4.2, "r²SCAN": 1.79}, "gap_under_pressure_meV_per_GPa": {"HSE06": 23.1, "DD-r²SCAN": 23.0, "r²SCAN": 19.7}, "dipole_to_add_per_unit_charge_for_the_conduction_band_in_HSE06_eV": [6.1, 8.3, 1.0, 0.0, 0.0, 0.0]}, "states": [{"charge": 2, "net_spin_μB": 0, "structure_in_HSE06": {"point_group_within_0.1_Å": "1", "in_words": "One Al has 5 O at 1.77 to 2.00 Å, and lies 0.46 Å from a site of Ga, which in the perfect crystal has 5 neighbours at a mean 1.95 Å. One O lies between the sites, with 2 O at 1.41 to 1.43 Å. The host's other largest moves are O by 0.71 Å, In by 0.53 Å, O by 0.47 Å and O by 0.45 Å.", "nearest_atoms_Å": ["Al 0.66 -0.19 -0.97", "O -0.66 0.19 0.96", "O 0.69 -0.21 1.03", "O -1.10 -0.16 -0.35", "O 1.36 -1.82 -0.94", "O 1.34 1.45 -0.94", "O 0.27 -0.18 -2.75", "In -1.82 -0.19 2.92", "O -1.73 -0.18 5.36"]}, "Bader_charges_and_volumes_in_HSE06": "Al +2.57 e and 3.4 Å³; O -0.16 e and 8.3 Å³; the perfect host's Ga +1.99 e and 8.0 Å³; the perfect host's In +1.98 e and 11.6 Å³; the perfect host's O -1.33 e and 13.1 Å³; the perfect host's Zn +1.35 e and 9.8 Å³", "elastic_dipole_eV": {"HSE06": [16.3, 2.4, 18.3, 0.0, -2.6, -0.4], "DD-r²SCAN": [16.9, 2.3, 19.3, 0.1, -3.0, -0.4], "r²SCAN": [16.5, 3.2, 19.4, -0.1, -3.0, -0.3]}, "relaxation_volume_Å3": {"HSE06": 13.2, "DD-r²SCAN": 12.2, "r²SCAN": 13.1}, "relaxation_volume_with_the_Fermi_level_at_the_conduction_band_Å3": {"HSE06": 20.6, "DD-r²SCAN": 19.6, "r²SCAN": 19.4}, "slopes_of_the_formation_energy": {"meV_per_%_of_biaxial_strain": {"(0 0 1)": {"HSE06": 52, "DD-r²SCAN": 48, "r²SCAN": 45}}, "meV_per_%_of_strain_under_uniaxial_stress": {"[1 0 0]": {"HSE06": -78, "DD-r²SCAN": -86, "r²SCAN": -79}}}}, {"charge": 1, "net_spin_μB": 1, "structure_in_HSE06": {"point_group_within_0.04_Å": "m", "in_words": "One Al has 5 O at 1.81 to 1.96 Å, and lies 0.44 Å from a site of Ga, which in the perfect crystal has 5 neighbours at a mean 1.95 Å. One O has 1 O at 1.30 Å and 1 Al at 1.96 Å, and lies 0.67 Å from a site of O, which in the perfect crystal has 4 neighbours at a mean 2.15 Å. One O has 1 O at 1.30 Å and 2 In at 2.27 to 2.28 Å, and lies 0.71 Å from a site of O, which in the perfect crystal has 4 neighbours at a mean 2.15 Å. The host's other largest moves are In by 0.34 Å and In by 0.34 Å. The largest moments, in μB, are 0.46 on O and 0.41 on O.", "nearest_atoms_Å": ["O 0.54 0.00 -0.47", "O -0.66 0.00 -0.97", "Al 0.13 0.00 1.44", "O 1.93 0.00 1.51", "O -0.78 -1.56 1.26", "O -0.78 1.56 1.27", "O 0.09 0.00 3.28", "In -1.01 1.76 -2.37", "In -1.01 -1.75 -2.38"]}, "Bader_charges_and_volumes_in_HSE06": "Al +2.57 e and 3.3 Å³; O -0.46 e and 10.6 Å³; O -0.42 e and 9.8 Å³", "elastic_dipole_eV": {"HSE06": [8.1, 3.0, 16.7, 0.0, 5.1, 0.0], "DD-r²SCAN": [8.7, 3.4, 17.6, 0.0, 5.3, 0.0], "r²SCAN": [8.2, 3.3, 16.4, 0.0, 4.6, 0.0]}, "relaxation_volume_Å3": {"HSE06": 10.6, "DD-r²SCAN": 9.9, "r²SCAN": 9.8}, "relaxation_volume_with_the_Fermi_level_at_the_conduction_band_Å3": {"HSE06": 14.3, "DD-r²SCAN": 13.6, "r²SCAN": 13.0}, "slopes_of_the_formation_energy": {"meV_per_%_of_biaxial_strain": {"(0 0 1)": {"HSE06": 100, "DD-r²SCAN": 93, "r²SCAN": 84}}, "meV_per_%_of_strain_under_uniaxial_stress": {"[1 0 0]": {"HSE06": 10, "DD-r²SCAN": 3, "r²SCAN": 3}}}}, {"charge": 0, "net_spin_μB": 0, "structure_in_HSE06": {"point_group_within_0.1_Å": "m", "in_words": "One Al has 5 O at 1.84 to 1.90 Å, and lies 0.32 Å from a site of Ga, which in the perfect crystal has 5 neighbours at a mean 1.95 Å. One O has 1 O at 1.42 Å, 1 Al at 1.84 Å and 1 In at 2.19 Å, and lies 0.77 Å from a site of O, which in the perfect crystal has 4 neighbours at a mean 2.15 Å. One O has 1 O at 1.42 Å and 2 In at 2.11 Å, and lies 0.70 Å from a site of O, which in the perfect crystal has 4 neighbours at a mean 2.15 Å.", "nearest_atoms_Å": ["O 0.59 0.00 -0.39", "O -0.69 0.00 -1.00", "Al 0.10 0.00 1.38", "O -0.85 -1.57 1.33", "O -0.85 1.58 1.33", "O 1.93 0.01 1.60", "O 0.04 0.00 3.28", "In -1.04 1.71 -2.17", "In -1.04 -1.71 -2.19", "In 2.01 0.00 -2.06"]}, "Bader_charges_and_volumes_in_HSE06": "Al +2.58 e and 3.4 Å³; O -0.81 e and 11.2 Å³; O -0.72 e and 10.2 Å³", "elastic_dipole_eV": {"HSE06": [8.1, 3.2, 8.5, 0.0, 4.9, 0.0], "DD-r²SCAN": [8.6, 3.5, 9.4, 0.0, 5.3, 0.0], "r²SCAN": [8.0, 3.2, 8.9, 0.0, 5.0, 0.0]}, "relaxation_volume_Å3": {"HSE06": 6.6, "DD-r²SCAN": 6.5, "r²SCAN": 6.5}, "slopes_of_the_formation_energy": {"meV_per_%_of_biaxial_strain": {"(0 0 1)": {"HSE06": -8, "DD-r²SCAN": -9, "r²SCAN": -6}}, "meV_per_%_of_strain_under_uniaxial_stress": {"[1 0 0]": {"HSE06": -26, "DD-r²SCAN": -28, "r²SCAN": -26}}}}], "levels": [{"transition": "(+2/+1)", "notes": ["In r²SCAN it lies outside the gap."], "above_the_valence_band_eV": {"HSE06": 0.39, "DD-r²SCAN": 0.76, "r²SCAN": -0.66}, "growth_of_its_distance_from_the_valence_band_meV_per_GPa": {"HSE06": -16, "DD-r²SCAN": -14, "r²SCAN": -21}, "growth_of_its_distance_from_the_conduction_band_meV_per_GPa": {"HSE06": 39, "DD-r²SCAN": 37, "r²SCAN": 40}}, {"transition": "(+1/0)", "notes": ["In r²SCAN it lies outside the gap."], "above_the_valence_band_eV": {"HSE06": 0.8, "DD-r²SCAN": 1.25, "r²SCAN": -0.12}, "growth_of_its_distance_from_the_valence_band_meV_per_GPa": {"HSE06": -25, "DD-r²SCAN": -21, "r²SCAN": -21}, "growth_of_its_distance_from_the_conduction_band_meV_per_GPa": {"HSE06": 48, "DD-r²SCAN": 44, "r²SCAN": 40}}], "agreement_of_the_methods": "Each of the defect's volumes and slopes has 3 methods. Of the 15 that aren't close to zero, they agree on every sign, and their range is a median 10% of the largest size. They agree on the order of the charges' volumes.", "series_in_HSE06": {"hydrostatic_pressure": {"volume_change_%": [-1.5, 0.0, 1.5], "pressure_GPa": [2.68, 0.0, -2.45], "band_gap_eV": [3.092, 3.032, 2.974], "charge_+2": {"change_in_formation_energy_meV": [210, 0, -208], "the_same_at_the_conduction_band_meV": [330, 0, -325], "mean_distance_from_Al_to_its_4_nearest_O_Å": [1.803, 1.809, 1.816], "mean_distance_from_O_to_its_2_nearest_O_Å": [1.419, 1.42, 1.42]}, "charge_+1": {"change_in_formation_energy_meV": [173, 0, -170], "the_same_at_the_conduction_band_meV": [232, 0, -228], "mean_distance_from_Al_to_its_5_nearest_O_Å": [1.838, 1.846, 1.855], "mean_distance_from_O_to_its_1_nearest_O_Å": [1.296, 1.297, 1.297]}, "charge_0": {"change_in_formation_energy_meV": [109, 0, -104], "mean_distance_from_Al_to_its_5_nearest_O_Å": [1.842, 1.851, 1.859], "mean_distance_from_O_to_its_1_nearest_O_Å": [1.417, 1.418, 1.42]}, "(+2/+1)_above_the_valence_band_eV": [0.352, 0.389, 0.428], "(+1/0)_above_the_valence_band_eV": [0.735, 0.799, 0.865]}, "biaxial_strain_on_(0 0 1)": {"strain_%": [-2.0, -1.0, 0.0, 1.0, 2.0], "stress_GPa": [-5.47, -2.64, 0.0, 2.47, 4.77], "volume_change_per_unit_strain": 0.71, "band_gap_eV": [3.303, 3.166, 3.032, 2.904, 2.783], "rise_of_the_valence_top_beyond_its_mean_slope_meV": [0, 0, 0, -1, -5], "charge_+2": {"change_in_formation_energy_meV": [-103, -49, 0, 43, 76], "the_same_at_the_conduction_band_meV": [438, 218, 0, -214, -423], "mean_distance_from_Al_to_its_4_nearest_O_Å": [1.798, 1.805, 1.809, 1.813, 1.816], "mean_distance_from_O_to_its_2_nearest_O_Å": [1.419, 1.419, 1.42, 1.419, 1.419]}, "charge_+1": {"change_in_formation_energy_meV": [-211, -104, 0, 101, 197], "the_same_at_the_conduction_band_meV": [60, 29, 0, -27, -52], "mean_distance_from_Al_to_its_5_nearest_O_Å": [1.845, 1.846, 1.846, 1.848, 1.85], "mean_distance_from_O_to_its_1_nearest_O_Å": [1.297, 1.297, 1.297, 1.297, 1.297]}, "charge_0": {"change_in_formation_energy_meV": [25, 10, 0, -5, -6], "mean_distance_from_Al_to_its_5_nearest_O_Å": [1.844, 1.848, 1.851, 1.854, 1.857], "mean_distance_from_O_to_its_1_nearest_O_Å": [1.419, 1.419, 1.418, 1.418, 1.417]}, "(+2/+1)_above_the_valence_band_eV": [0.282, 0.335, 0.389, 0.448, 0.511], "(+1/0)_above_the_valence_band_eV": [1.034, 0.914, 0.799, 0.692, 0.595]}, "uniaxial_stress_along_[1 0 0]": {"strain_%": [-1.0, 0.0, 1.0], "stress_GPa": [-1.73, 0.0, 1.7], "volume_change_per_unit_strain": 0.24, "band_gap_eV": [3.063, 3.032, 3.002], "charge_+2": {"change_in_formation_energy_meV": [78, 0, -81], "the_same_at_the_conduction_band_meV": [139, 0, -142], "mean_distance_from_Al_to_its_4_nearest_O_Å": [1.809, 1.809, 1.81], "mean_distance_from_O_to_its_2_nearest_O_Å": [1.42, 1.42, 1.419]}, "charge_+1": {"change_in_formation_energy_meV": [-11, 0, 10], "the_same_at_the_conduction_band_meV": [20, 0, -20], "mean_distance_from_Al_to_its_5_nearest_O_Å": [1.846, 1.846, 1.847], "mean_distance_from_O_to_its_1_nearest_O_Å": [1.297, 1.297, 1.297]}, "charge_0": {"change_in_formation_energy_meV": [27, 0, -26], "mean_distance_from_Al_to_its_5_nearest_O_Å": [1.85, 1.851, 1.852], "mean_distance_from_O_to_its_1_nearest_O_Å": [1.419, 1.418, 1.418]}, "(+2/+1)_above_the_valence_band_eV": [0.301, 0.389, 0.48], "(+1/0)_above_the_valence_band_eV": [0.837, 0.799, 0.763]}}, "run_times": ["HSE06 relaxation and search for lower states of the perfect supercell, in the DFT code (168 atoms): 39 s on one H100.", "HSE06 relaxation and search for lower states, in the DFT code (169 atoms): 32 s on one H200.", "HSE06 relaxations and searches for lower states under strain of the perfect supercell, in the DFT code, 3 runs (168 atoms): 62 to 110 s each on one H200.", "HSE06 relaxations and searches for lower states under strain, in the DFT code, 3 runs (169 atoms): 213 to 231 s each on one H200.", "HSE06 relaxation and search for lower states, in the DFT code, 2 runs (169 atoms): 34 to 39 s each on one H100.", "DD-r²SCAN relaxation and search for lower states of the perfect supercell, in the DFT code (168 atoms): 48 s on one H200.", "DD-r²SCAN relaxation and search for lower states, in the DFT code, 2 runs (169 atoms): 47 to 52 s each on one H100.", "DD-r²SCAN relaxation and search for lower states, in the DFT code (169 atoms): 52 s on one H200.", "r²SCAN relaxation and search for lower states of the perfect supercell, in the DFT code (168 atoms): 88 s on 16 vCPUs (AMD EPYC).", "r²SCAN relaxation and search for lower states, in the DFT code, 3 runs (169 atoms): 124 to 241 s each on 16 vCPUs (AMD EPYC)."]}